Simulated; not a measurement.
{"formula": "Zr5CP3", "space_group": "P6_3/mcm", "property": "orbital make-up of the electronic states", "method": {"name": "r²SCAN, with Löwdin's projections of the states", "program": "our DFT code", "known_error": "In our tests on 61 crystals, our DFT code and VASP agreed within 0.05 eV on a centre and 1 point on a share nine times in ten, but another choice of orbitals often changes a share by 10 to 60% of itself, and typically moves a centre by 0.1 eV, or by 0.3 for an early metal's d and 0.7 for a metal's p."}, "notes": ["Our DFT code projects the states on free atoms' orbitals, made orthogonal by Löwdin's method, and our own script averages over energy, so counts and shares are approximate.", "A shell's centre is the mean energy of the middle 80% of its filled states, over all its element's atoms, and its marks are the means around their 10% and 90% points. Its count includes its share of the bonds, so a formally empty shell has one too.", "Energies are from the Fermi level, and states are counted down to −17 eV. A shell may have gaps between its marks, so its centre is a mean and needn't be a level. Weight in a distant band can pull a mark far out, and the centre too.", "Densities of states are of both spins, and are converged to about 5%, except beside narrow peaks and in dips. Those at the Fermi level are averaged over about 0.1 eV, so beside a steep edge they take in its tail.", "The rest of the states lies in shells that aren't named, such as most elements' outer s, or in no orbital, as between the atoms. Most metals' empty p shells aren't projected on, so their neighbours' counts and shares take in part of that weight."], "values": {"filled_shells": {"Zr 4d": {"electrons_per_atom": 3.1, "centre_eV": -2.94, "lower_mark_eV": null, "upper_mark_eV": -0.6}, "C 2p": {"electrons_per_atom": 3.2, "centre_eV": -3.25, "lower_mark_eV": -5.0, "upper_mark_eV": -1.4}, "P 3p": {"electrons_per_atom": 3.7, "centre_eV": -4.32, "lower_mark_eV": -5.9, "upper_mark_eV": -2.5}}, "states_at_the_fermi_level_per_eV_per_atom": 0.54, "mean_states_per_eV_per_atom_in_ranges_from_the_fermi_level": {"−1.5 to 0 eV": 0.46, "−0.3 to 0 eV": 0.44, "0 to 0.3 eV": 0.55, "0 to 1.5 eV": 0.47}, "shares_at_the_fermi_level_percent": {"Zr 4d": 78, "P 3p": 8, "C 2p": 4, "the rest": 10}, "states_at_the_fermi_level_per_eV_per_atom_of_its_element": {"Zr 4d": 0.76, "C 2p": 0.18, "P 3p": 0.13}}, "structure": {"cell": {"a": 7.746, "c": 5.66}, "sites": [["Zr", "4d", "1/3", "2/3", 0], ["Zr", "6g", 0.2368, 0, 0.25], ["C", "2b", 0, 0, 0], ["P", "6g", 0.5981, 0, 0.25]], "relaxed_in": "r²SCAN", "starting_structure": "a guess, made by putting other elements into another crystal's structure, and relaxing or resizing it with learned potentials"}, "ground_state": {"method": "r²SCAN", "program": "our DFT code", "energy_above_hull_meV_per_atom": 81, "magnetic_order": "none"}, "notes_on_the_results": {"notes": ["Part of Zr 4d lies far down, among the s bands, which pull its lower mark down to −8.0 eV, so that isn't given as a value.", "Within 1.5 eV of the Fermi level the density of states, per eV and atom and averaged over about 0.1 eV, is highest (0.70) at −1.00 eV. It stays above half of that from −1.63 to −0.63 eV, which reaches beyond those 1.5 eV. Within 1.5 eV of the Fermi level it is lowest (0.23) at −0.45 eV."]}, "run_times": {"this_property": ["Our DFT code, r²SCAN single point with density of states (18 atoms, 252 k-points, 1,200-point k-mesh for the density of states): 26 s on 16 vCPUs (AMD EPYC)."]}}